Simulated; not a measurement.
{"formula": "SrSc2(SeO3)4", "space_group": "P-1", "property": "elastic stiffness", "method": {"name": "r²SCAN, from the stresses under strains of about 1% with the atoms relaxed, at 0 K", "program": "dft", "known_error": "In our tests of r²SCAN on semiconductors and insulators without moments, the bulk modulus was typically 6% from the measured one (167 crystals), and the shear modulus 4%, mostly too high (57)."}, "notes": ["The constants are the independent ones, in Voigt's notation, with x along a and y in the plane of a and b.", "The first three moduli are a polycrystal's, as Hill's means of Reuss's and Voigt's bounds, and they give the sound speeds and the Debye temperature. The hydrostatic bulk modulus is a single crystal's, in the limit of zero pressure. The minimum conductivity is Cahill's estimate of what vibrations alone would carry in the same solid fully disordered, at high temperature, and isn't the crystal's.", "An elastically stable crystal can still have unstable vibrations.", "The remaining notes are on the crystal's structure and ground state.", "The gap in r²SCAN is typically 20 to 30% too narrow, by our tests."], "caution": "Some of these results are doubtful; see the notes after them.", "values": {"bulk_modulus_GPa": 46.2, "shear_modulus_GPa": 22.6, "young_modulus_GPa": 58.3, "poisson_ratio": 0.29, "elastically_stable": true, "elastic_constants_GPa": {"C11": 111, "C12": 25.0, "C13": 41.9, "C22": 57.4, "C23": 32.8, "C33": 85.6, "C44": 28.4, "C55": 23.2, "C66": 27.9, "C14": -4.0, "C15": -0.1, "C16": -1.3, "C24": 11.4, "C25": -4.6, "C26": -2.5, "C34": 14.9, "C35": 11.7, "C36": 9.5, "C45": 4.0, "C46": -4.9, "C56": 10.4}, "density_g_per_cm3": 3.95, "hydrostatic_bulk_modulus_GPa": 41.9, "bulk_modulus_bounds_GPa": [41.9, 50.4], "shear_modulus_bounds_GPa": [19.0, 26.2], "universal_anisotropy_index": 2.1, "bulk_over_shear_modulus": 2.04, "young_moduli_along_x_y_z_GPa": [80.3, 38.3, 46.1], "linear_compressibilities_along_x_y_z_per_TPa": [2.94, 14.5, 6.37], "longitudinal_sound_speed_km_per_s": 4.4, "transverse_sound_speed_km_per_s": 2.39, "mean_sound_speed_km_per_s": 2.67, "debye_temperature_K": 321, "minimum_lattice_thermal_conductivity_W_per_m_K": 0.83}, "structure": {"cell": {"a": 5.323, "b": 7.026, "c": 7.769, "alpha": 85.86, "beta": 89.14, "gamma": 84.6}, "sites": [["Sr", "1a", 0, 0, 0], ["Sc", "1b", 0, 0, 0.5], ["Sc", "1e", 0.5, 0.5, 0], ["Se", "2i", 0.0111, 0.5472, 0.7337], ["Se", "2i", 0.478, 0.1924, 0.6921], ["O", "2i", 0.023, 0.7098, 0.5642], ["O", "2i", 0.1489, 0.6528, 0.8983], ["O", "2i", 0.2365, 0.9385, 0.2835], ["O", "2i", 0.2837, 0.0168, 0.6795], ["O", "2i", 0.3016, 0.4285, 0.2198], ["O", "2i", 0.4161, 0.2388, 0.9029]], "relaxed_in": "r²SCAN", "starting_structure": "a guess, made by putting other elements into another crystal's structure, and relaxing or resizing it with learned potentials"}, "ground_state": {"method": "r²SCAN", "program": "dft", "energy_above_hull_meV_per_atom": 2, "magnetic_order": "none"}, "notes_on_the_results": {"notes": ["The crystal is so anisotropic that its polycrystal's shear modulus, and what follows from that, is only a rough guide."]}, "run_times": {"this_property": ["r²SCAN relaxation in a fixed cell for the elastic constants, 13 runs (19 atoms, 60 k-points): from 14 s (4 steps) to 27 s (5 steps) on 16 vCPUs (AMD EPYC), summing to 4.3 min."]}}